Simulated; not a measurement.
{"formula": "Ti2Ir3In2", "space_group": "R-3m", "property": "plasma frequency and Fermi velocity", "method": {"name": "r²SCAN", "program": "The DFT code and BoltzTraP2 26.3.1", "known_error": "In our tests on 28 metals, its plasma frequencies missed the measured ones by 13% in the median and were mostly too high, most of all in the magnets Fe and FeSn, at 1.7 and 2.6 times the measured."}, "notes": ["BoltzTraP2 interpolated the bands from 169 irreducible k-points. The sums over the Fermi surface are at 300 K, without spin–orbit coupling. The plasma frequency is Drude's, unscreened. All electrons are taken to have one mean free path λ, which isn't calculated. Correlations that make electrons heavier are left out."], "structure": {"cell": {"a": 4.392, "c": 21.775}, "sites": [["Ti", "6c", 0, 0, 0.3795], ["Ir", "3a", 0, 0, 0], ["Ir", "6c", 0, 0, 0.261], ["In", "6c", 0, 0, 0.1298]], "relaxed_in": "r²SCAN", "starting_structure": "a guess, made by putting other elements into another crystal's structure, and relaxing or resizing it with learned potentials"}, "values": {"plasma_frequency_eV": 3.61, "rms_fermi_velocity_1e5_m_per_s": 4.84, "resistivity_times_mean_free_path_1e-16_ohm_m2": 19.8, "lowest_plasma_frequency_eV": 3.43, "highest_plasma_frequency_eV": 3.94, "resistivity_times_mean_free_path_along_best_axis_1e-16_ohm_m2": 17.4, "resistivity_times_mean_free_path_along_worst_axis_1e-16_ohm_m2": 21.3}, "ground_state": {"method": "r²SCAN", "program": "dft", "energy_above_hull_meV_per_atom": 0, "magnetic_order": "none"}, "notes_on_the_results": {"notes": ["The plasma frequency is 3.43 eV in the ab plane and 3.94 along c, with a root mean square of 3.61. On their own k-mesh, these sums have 0.37 states per eV and atom at the Fermi level.", "The resistivity times λ is 21.3 × 10⁻¹⁶ Ω m² in the ab plane and 17.4 along c, with a harmonic mean of 19.8."]}, "run_times": {"this_property": ["r²SCAN single point with band energies, 2 runs (7 atoms, 392 k-points): 14 s (bands at 88 k-points) and 18 s (bands at 169 k-points) on 4 vCPUs (AMD EPYC).", "r²SCAN single point with band energies (7 atoms, 392 k-points, bands at 320 k-points): 12 s on 16 vCPUs (AMD EPYC).", "BoltzTraP2, band interpolation and Boltzmann transport, 2 runs (7 atoms, 3 bands): 4 s (88 irreducible k-points) and 5 s (169 irreducible k-points) on 4 vCPUs (AMD EPYC).", "Together these used 5.9 vCPU-minutes."]}}